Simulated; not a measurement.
{"formula": "TiVIn2", "space_group": "P4/mmm", "property": "orbital make-up of the electronic states", "method": {"name": "r²SCAN, with Löwdin's projections of the states", "program": "our DFT code", "known_error": "In our tests on 61 crystals, our DFT code and VASP agreed within 0.05 eV on a centre and 1 point on a share nine times in ten, but another choice of orbitals often changes a share by 10 to 60% of itself, and typically moves a centre by 0.1 eV, or by 0.3 for an early metal's d and 0.7 for a metal's p."}, "notes": ["Our DFT code projects the states on free atoms' orbitals, made orthogonal by Löwdin's method, and our own script averages over energy, so counts and shares are approximate.", "A shell's centre is the mean energy of the middle 80% of its filled states, over all its element's atoms, and its marks are the means around their 10% and 90% points. Its count includes its share of the bonds, so a formally empty shell has one too.", "Energies are from the Fermi level, and states are counted down to −17 eV. A shell may have gaps between its marks, so its centre is a mean and needn't be a level. Weight in a distant band can pull a mark far out, and the centre too.", "Densities of states are of both spins, and are converged to about 5%, except beside narrow peaks and in dips. Those at the Fermi level are averaged over about 0.1 eV, so beside a steep edge they take in its tail.", "The rest of the states lies in shells that aren't named, such as most elements' outer s, or in no orbital, as between the atoms. Most metals' empty p shells aren't projected on, so their neighbours' counts and shares take in part of that weight.", "These states are calculated without spin–orbit coupling, which would split In 5p.", "The remaining notes are on the crystal's structure and ground state.", "r²SCAN can give a metal moments that are too large, or that the real one lacks, and can choose the wrong order."], "values": {"filled_shells": {"Ti 3d": {"electrons_per_atom": 3.0, "centre_eV": -1.21, "lower_mark_eV": -3.6, "upper_mark_eV": -0.3}, "V 3d": {"electrons_per_atom": 3.9, "centre_eV": -1.58, "lower_mark_eV": -3.4, "upper_mark_eV": -0.5}, "In 5s": {"electrons_per_atom": 1.1, "centre_eV": -6.39, "lower_mark_eV": -9.1, "upper_mark_eV": -3.0}, "In 5p": {"electrons_per_atom": 2.4, "centre_eV": -3.3, "lower_mark_eV": -7.4, "upper_mark_eV": -1.1}}, "states_at_the_fermi_level_per_eV_per_atom": 0.61, "mean_states_per_eV_per_atom_in_ranges_from_the_fermi_level": {"−1.5 to 0 eV": 0.76, "−0.3 to 0 eV": 0.55, "0 to 0.3 eV": 0.77, "0 to 1.5 eV": 0.79}, "shares_at_the_fermi_level_percent": {"Ti 3d": 41, "V 3d": 39, "In 5p": 14, "In 5s": 1, "the rest": 6}, "states_at_the_fermi_level_per_eV_per_atom_of_its_element": {"Ti 3d": 1.0, "V 3d": 0.94, "In 5s": 0.012, "In 5p": 0.17}}, "structure": {"cell": {"a": 2.981, "c": 8.472}, "sites": [["Ti", "1a", 0, 0, 0], ["V", "1b", 0, 0, 0.5], ["In", "2h", 0.5, 0.5, 0.254]], "relaxed_in": "r²SCAN", "starting_structure": "a guess, made by putting other elements into a known structure and scaling its cell"}, "ground_state": {"method": "r²SCAN", "program": "our DFT code", "energy_above_hull_meV_per_atom": 54, "magnetic_order": "antiferromagnetic"}, "notes_on_the_results": {"notes": ["Within 1.5 eV of the Fermi level the density of states, per eV and atom and averaged over about 0.1 eV, is highest (1.74) at +1.30 eV. Within 1.5 eV of the Fermi level it is lowest (0.21) at +0.75 eV."]}, "run_times": {"this_property": ["Our DFT code, r²SCAN single point with density of states (8 atoms, 405 k-points, 2,048-point k-mesh for the density of states, spin-polarised): 32 s on 16 vCPUs (AMD EPYC)."]}}